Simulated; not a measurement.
{"title": "Ar dissolved in AuAl₂, between its sites and at its vacancies", "series": ["Ar in intermetallic compounds, at vacancies", "Ar in intermetallic compounds, between the sites", "Light impurities in AuAl₂, at Al vacancies", "Light impurities in AuAl₂, at Au vacancies", "Light impurities in AuAl₂, between the sites"], "method": "Plane-wave PAW DFT in VASP 6.6.1, in a neutral periodic cell of the ideal crystal, of fixed size, with no spin–orbit coupling. The supercells have no spin, though PBEsol tested the guest's main structures for a moment. The learned potentials PET-MAD-S 1.6 and PET-OMat-S 1.0 proposed structures and shaped the optimiser's steps, and give none of the values. r²SCAN relaxed them with quicker settings: a coarse 2×2×2 k-mesh, a smearing of 0.2 eV, a cutoff of 400 eV, and softer PAW datasets, some with fewer semicore shells. Those also gave the guest's force constants, by central differences with the host held still. Its final energies are single points at 500 eV, with the recommended or harder datasets, on a 5×5×5 mesh in the coarse mesh's density (Harris's energy), extrapolated from a smearing of 0.1 eV to none. For those each structure was given any symmetry that it had within 0.1 Å, and stretched to those datasets' lattice, which was relaxed at 800 eV. r²SCAN+rVV10, PBEsol and RPBE gave single points at those structures on the coarse mesh, stretched to each one's own lattice (for r²SCAN+rVV10 only to first order, by the pressure), and take r²SCAN's correction for the mesh and its force constants. Each relaxed its own gases and elements.", "search": "Each potential relaxed the guest from starts all over the crystal and within 2.8 Å of each vacancy, and shook the lowest forms. Forms with a neighbour of another element in the vacancy, and the guest at that neighbour's site, were also sought. r²SCAN screened the unlike low ones by single points, and relaxed the likeliest. A lower form can be missed, and the guest meets no other defect or guest. Twenty random cases were searched again, harder and from another seed but with the same potentials. They gave no lower interstitial, and one trap that was 0.04 eV lower. ", "definitions": "A solution energy is that of putting one guest atom in the crystal, in the lowest form found, and is positive where that costs energy. It's static unless it has the zero-point energies, of the guest and the gas alone. At a vacancy the guest may take the empty site or lie beside it, and the removed atom joins its own pure element (face-centred cubic Al; face-centred cubic Au), so those energies are lower in a crystal that is poor in that element, and the sites are not for one equilibrium. A binding energy is that gained when an interstitial guest meets a vacancy that is already there. A solubility is the guests per host atom in equilibrium with 1 bar of each named gas, for an ideal gas and guests that don't meet. Above about −2 it only says how far the guest's activity must fall for the solution to be dilute, and any compound that the guest forms with the host would cap it. Values at a temperature count the guest's own harmonic vibrations and its equivalent places, but not the host's vibrations, expansion, melting or changes of phase, which can be worth a decade or two. A relaxation volume is the defect's swelling of the crystal at a fixed shape: the rise in the cell's pressure times its volume, over the bulk modulus for an even scaling of the perfect crystal. A free crystal's can differ much where the crystal is anisotropic or its atoms shift under pressure, and a small one even in sign. The strain energy is roughly what the even swelling would release, and hasn't been taken off.", "known_errors": "We found no sound measurement for this sort of guest and host, so these values are unchecked. In tests, a still finer mesh moved solution and binding energies by up to 0.07 eV (6%) in eight cases, harder datasets at 600 eV by up to 0.04 eV (1%) in six, and a self-consistent density moved five solution energies by up to 0.03 eV (1%). Seventeen metals' vacancies were within 3% of a second program's. The fine mesh's own correction can be 0.6 eV (20 to 60%), so the other methods, which borrow it, aren't wholly independent. The cell's size wasn't tested. Relaxation volumes come from the coarse mesh, and were up to 12% off for five interstitials, and probably about 20% for copper's vacancy, though one doubtful test gave 50%.", "host": {"name": "AuAl₂", "structure": "fluorite", "space_group": "Fm-3m (225)", "r²SCAN lattice constants, Å": [6.005, 6.005, 6.005], "r²SCAN bulk modulus, under a uniform stretch with no relaxation, GPa": 119, "supercell": "96 sites, about 12 Å or more from their images", "formation energy, eV per atom": {"r²SCAN": -0.49, "r²SCAN+rVV10": -0.47, "PBEsol": -0.46, "RPBE": -0.42}, "r²SCAN mean Bader charges, e": {"Au": -3.61, "Al": 1.81}}, "forms": {"as an interstitial": {"solution energy, eV": {"from Ar gas": {"static": {"r²SCAN": 6.47, "r²SCAN+rVV10": 6.29, "PBEsol": 5.74, "RPBE": 6.26}, "with zero-point energies": {"r²SCAN": 6.51, "r²SCAN+rVV10": 6.32, "PBEsol": 5.78, "RPBE": 6.3}}}, "agreement": "r²SCAN, r²SCAN+rVV10, PBEsol and RPBE put the static solution energy from Ar gas from 5.74 to 6.47 eV, a spread of 11% of r²SCAN's value.", "log₁₀ of the solubility in this form": {"under Ar": {"100 °C": {"r²SCAN": -94.5, "r²SCAN+rVV10": -92.2, "PBEsol": -85.0, "RPBE": -91.9}, "400 °C": {"r²SCAN": -55.1, "r²SCAN+rVV10": -54.0, "PBEsol": -50.2, "RPBE": -54.0}, "800 °C": {"r²SCAN": -36.8, "r²SCAN+rVV10": -36.1, "PBEsol": -34.1, "RPBE": -36.2}}}, "r²SCAN's lowest form": {"form": "The guest lies 2.6 Å from the nearest site, which is one of Al.", "guest's nearest atoms' distances, Å": {"Al": [2.77, 2.77, 2.77, 2.77, 2.77, 2.77, 2.77, 2.77], "Au": [3.07, 3.07, 3.07, 3.07, 3.07, 3.07]}, "guest's Bader charge, e": -0.31, "guest's Bader volume, Å³": 15.3, "quanta of the guest's vibrations, meV": [24, 24, 24], "relaxation volume, Å³": 21.5, "strain energy of the fixed cell, eV": 0.1, "atoms around the guest (x y z from it, Å)": "Al 1.60 1.60 1.60; Al 1.60 -1.60 1.60; Al -1.60 1.60 1.60; Al -1.60 -1.60 1.60; Al 1.60 1.60 -1.60; Al 1.60 -1.60 -1.60; Al -1.60 1.60 -1.60; Al -1.60 -1.60 -1.60; Au 0.00 0.00 -3.07; Au 0.00 0.00 3.07; Au -3.07 0.00 0.00; Au 3.07 0.00 0.00; Au 0.00 -3.07 0.00; Au 0.00 3.07 0.00"}, "other low forms": [{"static energy over that form, eV": {"r²SCAN": 0.09, "r²SCAN+rVV10": 0.13, "PBEsol": 0.45, "RPBE": 0.22}, "in r²SCAN": {"form": "The guest is on a site of Al, 0.39 Å from its centre. An atom of Al (3.0 Å from the guest) lies off the sites, or shares one.", "guest's nearest atoms' distances, Å": {"Au": [2.61, 2.88, 2.88, 2.98], "Al": [2.95, 2.95, 2.96, 3.06, 3.27, 3.38, 3.38]}, "guest's Bader charge, e": -0.13, "guest's Bader volume, Å³": 18.2, "quanta of the guest's vibrations, meV": [15, 20, 33], "relaxation volume, Å³": 22.7, "strain energy of the fixed cell, eV": 0.11, "atoms around the guest (x y z from it, Å)": "Au -1.45 1.45 -1.62; Au 1.89 1.29 1.74; Au -1.29 -1.89 1.74; Al 0.26 2.94 0.10; Al -2.94 -0.26 0.10; Al 1.76 -1.76 1.59; Au 1.86 -1.86 -1.40; Al 0.25 -0.25 -3.04; Al 0.23 -0.23 3.26; Al 3.38 -0.20 0.07; Al 0.20 -3.38 0.07"}}]}, "at the Al vacancy": {"lone vacancy's formation energy, eV": {"r²SCAN": 1.92, "r²SCAN+rVV10": 2.01, "PBEsol": 1.94, "RPBE": 1.5}, "solution energy, with the making of the vacancy, eV": {"from Ar gas": {"static": {"r²SCAN": 5.5, "r²SCAN+rVV10": 5.42, "PBEsol": 5.23, "RPBE": 5.34}, "with zero-point energies": {"r²SCAN": 5.53, "r²SCAN+rVV10": 5.44, "PBEsol": 5.25, "RPBE": 5.37}}}, "binding energy, eV": {"static": {"r²SCAN": 2.89, "r²SCAN+rVV10": 2.88, "PBEsol": 2.46, "RPBE": 2.41}, "with zero-point energies": {"r²SCAN": 2.9, "r²SCAN+rVV10": 2.89, "PBEsol": 2.47, "RPBE": 2.42}}, "agreement": "r²SCAN, r²SCAN+rVV10, PBEsol and RPBE put the static binding energy from 2.41 to 2.89 eV, a spread of 17% of r²SCAN's value.", "log₁₀ of the vacancies per host atom that would trap half of the guests": {"100 °C": {"r²SCAN": -39.7, "r²SCAN+rVV10": -39.7, "PBEsol": -34.2, "RPBE": -33.5}, "400 °C": {"r²SCAN": -22.0, "r²SCAN+rVV10": -22.1, "PBEsol": -19.3, "RPBE": -18.9}, "800 °C": {"r²SCAN": -13.8, "r²SCAN+rVV10": -13.9, "PBEsol": -12.4, "RPBE": -11.9}}, "in r²SCAN": {"form": "The guest is on a site of Al, 0.0 Å from its centre.", "guest's nearest atoms' distances, Å": {"Au": [2.82, 2.82, 2.82, 2.82], "Al": [3.14, 3.14, 3.14, 3.14, 3.14, 3.14]}, "guest's Bader charge, e": -0.1, "guest's Bader volume, Å³": 18.8, "quanta of the guest's vibrations, meV": [17, 17, 17], "relaxation volume, Å³": 16.3, "strain energy of the fixed cell, eV": 0.06, "atoms around the guest (x y z from it, Å)": "Au 1.63 1.63 1.63; Au -1.63 -1.63 1.63; Au 1.63 -1.63 -1.63; Au -1.63 1.63 -1.63; Al 0.00 -3.14 0.00; Al 0.00 3.14 0.00; Al -3.14 0.00 0.00; Al 3.14 0.00 0.00; Al 0.00 0.00 -3.14; Al 0.00 0.00 3.14"}}, "at the Au vacancy": {"lone vacancy's formation energy, eV": {"r²SCAN": 3.09, "r²SCAN+rVV10": 3.07, "PBEsol": 2.85, "RPBE": 2.63}, "solution energy, with the making of the vacancy, eV": {"from Ar gas": {"static": {"r²SCAN": 7.03, "r²SCAN+rVV10": 6.94, "PBEsol": 6.8, "RPBE": 6.95}, "with zero-point energies": {"r²SCAN": 7.06, "r²SCAN+rVV10": 6.96, "PBEsol": 6.82, "RPBE": 6.98}}}, "binding energy, eV": {"static": {"r²SCAN": 2.52, "r²SCAN+rVV10": 2.42, "PBEsol": 1.8, "RPBE": 1.94}, "with zero-point energies": {"r²SCAN": 2.53, "r²SCAN+rVV10": 2.43, "PBEsol": 1.81, "RPBE": 1.95}}, "agreement": "r²SCAN, r²SCAN+rVV10, PBEsol and RPBE put the static binding energy from 1.80 to 2.52 eV, a spread of 29% of r²SCAN's value.", "log₁₀ of the vacancies per host atom that would trap half of the guests": {"100 °C": {"r²SCAN": -35.6, "r²SCAN+rVV10": -34.3, "PBEsol": -26.0, "RPBE": -27.9}, "400 °C": {"r²SCAN": -20.1, "r²SCAN+rVV10": -19.5, "PBEsol": -15.2, "RPBE": -16.2}, "800 °C": {"r²SCAN": -12.9, "r²SCAN+rVV10": -12.5, "PBEsol": -10.1, "RPBE": -10.5}}, "in r²SCAN": {"form": "The guest lies 1.0 Å from the nearest site, which is one of Au. Site with no atom of its own within 0.7 Å: Au (1.0 Å from the guest).", "guest's nearest atoms' distances, Å": {"Al": [2.82, 2.82, 2.82, 2.82, 3.34, 3.34, 3.34, 3.34]}, "guest's Bader charge, e": -0.23, "guest's Bader volume, Å³": 21.9, "quanta of the guest's vibrations, meV": [16, 16, 18], "relaxation volume, Å³": 19.2, "strain energy of the fixed cell, eV": 0.08, "atoms around the guest (x y z from it, Å)": "Al -1.89 -1.89 -0.90; Al -1.89 1.89 -0.90; Al 1.89 -1.89 -0.90; Al 1.89 1.89 -0.90; Al -1.49 -1.49 2.59; Al -1.49 1.49 2.59; Al 1.49 -1.49 2.59; Al 1.49 1.49 2.59"}}}, "run_times": ["a perfect crystal, relaxed in r²SCAN in VASP, 4 runs (1 to 3 atoms): 50 to 234 s each on 32 vCPUs (AMD EPYC, Intel Xeon).", "a perfect crystal, relaxed in PBEsol in VASP, 3 runs (1 to 3 atoms): 27 to 57 s each on 32 vCPUs (AMD EPYC).", "a perfect crystal, relaxed in RPBE in VASP, 3 runs (1 to 3 atoms): 27 to 71 s each on 32 vCPUs (AMD EPYC).", "a perfect crystal, relaxed in r²SCAN+rVV10 in VASP, 3 runs (1 to 3 atoms): 52 to 129 s each on 32 vCPUs (AMD EPYC).", "a reference gas, relaxed in r²SCAN in VASP, with its vibrations (1 atoms): 55 s on 16 vCPUs (AMD EPYC).", "a reference gas, relaxed in PBEsol in VASP, with its vibrations (1 atoms): 25 s on 16 vCPUs (Intel Xeon).", "a reference gas, relaxed in RPBE in VASP, with its vibrations (1 atoms): 31 s on 16 vCPUs (AMD EPYC).", "a reference gas, relaxed in r²SCAN+rVV10 in VASP, with its vibrations (1 atoms): 80 s on 16 vCPUs (Intel Xeon).", "single points in r²SCAN and r²SCAN+rVV10 in VASP, with Bader charges by critic2, and r²SCAN's levels on the fine mesh, 12 runs (95 to 97 atoms): 1,132 to 5,517 s each on 32 vCPUs (AMD EPYC, Intel Xeon).", "a PBEsol single point in VASP, on the coarse mesh, 12 runs (95 to 97 atoms): 220 to 441 s each on 16 vCPUs (AMD EPYC, Intel Xeon).", "a RPBE single point in VASP, on the coarse mesh, 12 runs (95 to 97 atoms): 264 to 418 s each on 16 vCPUs (AMD EPYC, Intel Xeon).", "a search for forms and paths with the learned potential PET-MAD-S 1.6, which only proposes structures (97 atoms): 653 s on 8 vCPUs (Intel Xeon).", "a search for forms and paths with the learned potential PET-OMat-S 1.0, which only proposes structures (97 atoms): 311 s on 8 vCPUs (Intel Xeon).", "the choice of the next runs, with any further paths from the learned potential PET-MAD-S 1.6, 9 runs: 2 to 4 s each on 4 vCPUs (AMD EPYC, Intel Xeon).", "a r²SCAN single point in VASP, to screen a proposed structure, 41 runs (95 to 97 atoms): 234 to 646 s each on 16 vCPUs (AMD EPYC, Intel Xeon).", "a r²SCAN relaxation in VASP, with the guest's force constants, 8 runs (96 to 97 atoms): 1,057 to 3,162 s each on 32 vCPUs (AMD EPYC, Intel Xeon).", "a r²SCAN search for a saddle in VASP, with the guest's force constants and a descent to its ends, 9 runs (97 atoms): 928 to 5,389 s each on 32 vCPUs (AMD EPYC, Intel Xeon).", "a r²SCAN search for a saddle in VASP, from an elastic band, with the guest's force constants and a descent to its ends, 3 runs (97 atoms): 1,843 to 5,533 s each on 32 vCPUs (AMD EPYC).", "PBEsol single points in VASP, with and without spin, 4 runs (96 to 97 atoms): 554 to 1,731 s each on 16 vCPUs (AMD EPYC, Intel Xeon).", "a search for single sites' forms with the learned potential PET-MAD-S 1.6, which only proposes structures, 2 runs (95 atoms): 153 to 344 s each on 4 vCPUs (AMD EPYC, Intel Xeon).", "a search for single sites' forms with the learned potential PET-OMat-S 1.0, which only proposes structures, 2 runs (95 atoms): 200 to 285 s each on 4 vCPUs (AMD EPYC).", "a r²SCAN relaxation in VASP, 2 runs (95 atoms): 561 to 625 s each on 32 vCPUs (AMD EPYC).", "a search for the guest's forms at a vacancy with the learned potential PET-MAD-S 1.6, which only proposes structures, 4 runs (96 atoms): 120 to 300 s each on 8 vCPUs (AMD EPYC, Intel Xeon).", "a search for the guest's forms at a vacancy with the learned potential PET-OMat-S 1.0, which only proposes structures, 2 runs (96 atoms): 117 to 152 s each on 8 vCPUs (Intel Xeon)."]}